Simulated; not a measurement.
{"material": "Pnnm NiSb₂(110) on Fd-3m ZnAl₂O₄(110)", "family": "metals on semiconductors and insulators", "design": {"substrate": "ZnAl2O4", "film": "NiSb2", "fit": 1}, "method": "One abrupt interface between two stoichiometric slabs in vacuum, at 0 K, with the film strained to the substrate. Indices are on the axes of each space group's standard setting. Each crystal was relaxed beforehand in r²SCAN+rVV10 in VASP. The learned potential PET-MAD ranked its faces and endings, and with D3 chose the arrangement, and but for magnetic metals and some other magnets set the film's thinning and inner displacements and each slab's far face, which DFT holds as they are. r²SCAN+rVV10 in our DFT code (PAW, 480 eV, dipole correction) relaxed up to 6 Å on each side of the interface, and the same atoms of each slab alone, for up to three pairs of endings. The values are those of the pair with the highest work of separation less the cost of its two cuts, which is the potential's less what the bare slabs gain in DFT. Band edges are those of the unstrained bulk crystals in HSE06, plus any spin–orbit shift from r²SCAN in VASP, lined up by the atoms' potentials in each slab's middle, and followed to the interface along any field there.", "check_against_measurements": {"summary": "The barriers were compared with published measurements on 249 pairs, whatever face was measured and with a pair's two barriers related by its measured gap, and were 0.45 eV off for electrons and 0.53 for holes (root mean square), with the largest misses on wide gaps. Their differences between two substrates under one metal beat predicting none, though for electrons only narrowly without the gaps of over 5 eV, but those between two metals on one substrate didn't: they were 0.44 eV off against 0.38, though 70% of those measured at 0.2 eV or more had the right sign. The works were compared with those of 62 pairs, mostly from liquid drops on ceramics or glass and then raised by 28% (the median by which the solid metals' calculated surface energies exceed their liquids' measured surface tensions), and were 0.76 J/m² too high on average, most of all on nitrides, SiC and diamond, and their differences were worse than predicting none (1.04 against 0.54 J/m²). The dipole is unchecked. Where two metals' barriers were calculated to differ by 0.65 eV or more, the measured difference was typically a third of that, so a ranking of metals is the calculation's, and may not hold in real contacts. The 25 electron barriers that were calculated at 0.6 eV or less, with 1.5 eV or more for holes, were 0.5 eV too low on average. About a fifth of the library was added after this comparison: most of its magnets, ordered alloys and semimetals, every crystal of over 24 atoms, and those with Pr, Nd or a noble gas. Eleven electron barriers with those metals, seven of them Cr's, were then 0.77 eV off, or 0.43 without Cr on BN, which was 2.2 eV too low. Three more were stopped unfinished.", "properties": {"electron barrier": {"bar": "missed, with an error in a change of substrate of 0.63 eV, against a bar of 0.40 and 1.31 for predicting no change", "least_change_taken_as_resolved": "0.65 eV"}, "hole barrier": {"bar": "missed, with an error in a change of substrate of 0.80 eV, against a bar of 0.40 and 1.71 for predicting no change", "least_change_taken_as_resolved": "0.8 eV"}}, "failed": {"a barrier's change between two metals on one substrate": "an error of 0.44 eV, against a bar of 0.40 and 0.38 for predicting no change", "work of separation": "an error in a change of 1.04 J/m², against a bar of 0.45 and 0.54 for predicting no change"}}, "known_limit": "Against measurements of liquid metals on crystals with a gap, this method's works of separation did worse than predicting no change. They are those of ideal, clean faces, and can be many times the measured ones, above all on diamond, SiC and nitrides. Our DFT code often warns that a k-mesh, which is shifted off Γ, lacks the crystal's symmetry. For 107 bulk crystals with that warning, the HSE06 gaps were within 0.1 eV of VASP's. Its effect on the slabs is untested.", "warnings": ["Nothing tests how far the two crystals would react in time, or whether this interface could be grown. Other faces, endings or oxygen contents can give very different values."], "caution": "Some of these results are doubtful; see the notes after them.", "substrate": {"formula": "ZnAl2O4", "space_group": "Fd-3m", "lattice_lengths_A": [8.061, 8.061, 8.061], "face": "(110)", "cells_in_the_ending": 1, "outer_planes_before_relaxing": "AlO, O at 0.3 Å, Zn₂Al₂O₄ at 1.6 Å, Al₂O₂ at 2.9 Å (the cut goes through a plane of Al₂O₂, and leaves it partly filled, with AlO)", "on_the_relaxed_bare_face": "each element's outermost atom lies at a depth of 0.0 Å for O, 0.5 Å for Al and 1.3 Å for Zn", "hse06_gap_eV": 6.04, "r2scan_rvv10_gap_without_spin_orbit_coupling_eV": 4.76, "spin_orbit_coupling_included": true, "bare_ionisation_energy_eV": 8.56, "bare_electron_affinity_eV": 2.53}, "film": {"formula": "NiSb2", "space_group": "Pnnm", "lattice_lengths_A": [5.172, 6.294, 3.848], "face": "(110)", "cells_in_the_ending": 1, "outer_planes_before_relaxing": "Sb, Sb at 1.1 Å, Ni₂ at 1.7 Å, Sb at 2.2 Å", "on_the_relaxed_bare_face": "each element's outermost atom lies at a depth of 0.0 Å for Sb and 1.6 Å for Ni", "note": "The lattice lengths are the unstrained crystal's, and the bare levels the strained film's.", "bare_work_function_eV": 4.65}, "fit": "3 cells of NiSb₂(110) on 2 of ZnAl₂O₄(110), with [1-10] along [001], in 91.9 Å² and 250 atoms; the film is strained by −1.1% and −1.2% in the plane and +0.9% along its normal", "values": {"electron_barrier_eV": 2.4, "hole_barrier_eV": 3.64, "work_of_separation_J_per_m2": 0.96, "shortest_distance_across_A": 2.07, "interface_dipole_eV": -0.28}, "standard_errors": {"work_of_separation_J_per_m2": 0.05, "electron_barrier_eV": 0.03, "hole_barrier_eV": 0.03, "interface_dipole_eV": 0.01, "shortest_distance_across_A": 0.03}, "definitions": {"electron_barrier_eV": "The substrate's conduction edge less the Fermi level.", "hole_barrier_eV": "The Fermi level less the substrate's valence edge.", "work_of_separation_J_per_m2": "The energy to part the interface into two relaxed slabs, with the film still strained.", "shortest_distance_across_A": "The shortest distance between an atom of the substrate and one of the film.", "interface_dipole_eV": "How far joining raises the film's levels against the substrate's, from where a common vacuum level puts them.", "standard_errors": "Rough allowances for tied endings, a field in a slab, charge in r²SCAN's bands or a semimetal's gap on the k-mesh. They aren't statistical, and leave out the method's own error."}, "search": ["the learned potential PET-MAD, with D3's dispersion, relaxed 48 placings of 3 pairs of endings, and has a work of separation of 0.97 J/m² for this one", "ZnAl₂O₄ ends, before relaxing and in one cell of its face, in AlO, O at 0.3 Å, Zn₂Al₂O₄ at 1.6 Å, Al₂O₂ at 2.9 Å (the cut goes through a plane of Al₂O₂, and leaves it partly filled, with AlO)", "NiSb₂ ends, before relaxing and in one cell of its face, in Sb, Sb at 1.1 Å, Ni₂ at 1.7 Å, Sb at 2.2 Å"], "other_endings": ["in the same DFT with NiSb₂ ending in Sb, Sb at 0.6 Å, Sb at 1.8 Å, Ni₂ at 2.3 Å, which ranks 0.09 J/m² behind: electron barrier 2.35 eV, hole barrier 3.69 eV, dipole −0.26 eV and work of separation 0.87 J/m², with a bare work function of 4.61 eV for NiSb₂ and Sb–O nearest across (its joined cell's furthest atom, of Sb, moved 0.75 Å; less sure, for a rearranged bare slab)", "in the same DFT with NiSb₂ ending in Sb, Ni₂ at 0.6 Å, Sb at 1.1 Å, Sb at 2.2 Å, which ranks 0.16 J/m² behind: electron barrier 2.51 eV, hole barrier 3.53 eV, dipole −0.30 eV and work of separation 0.84 J/m², with a bare work function of 4.73 eV for NiSb₂ and Ni–O nearest across (its joined cell's furthest atom, of O, moved 1.03 Å)", "another pair of endings ties with the first, in this ranking or in the potential's alone, so its values could have come first"], "bonding": "shortest distance across 2.07 Å (Sb–O, the film's atom first); contacts within 1.17 times their covalent radii and 0.7 Å of both atoms' shortest: Sb–O 2.2 per nm² at 2.07 Å, Sb–Al 2.2 per nm² at 2.74–2.75 Å, Sb–Zn 1.1 per nm² at 2.82 Å", "structure": {"cell_A": [[0.0, 8.061, 0.0], [-11.4, 0.0, 0.0], [0.0, 0.0, 46.08]], "symbols": "O Al O Zn Zn Al Al O O O O O O Al Al O O Zn Zn Al Al O O O O O O Al Al O O Zn Zn Al Al O O O O O O Al Al O O Zn Zn Al Al O O O O O O Al Al O O Zn Zn Al Al O O O O O O Al Al O O Zn Zn Al Al O O O O O O Al Al O O Zn Zn Al Al O O O O O Al O O Al O Zn Zn Al Al O O O O O O Al Al O O Zn Zn Al Al O O O O O O Al Al O O Zn Zn Al Al O O O O O O Al Al O O Zn Zn Al Al O O O O O O Al Al O O Zn Zn Al Al O O O O O O Al Al O O Zn Zn Al Al O O O O O O Al Al O O Zn Zn Al Al O O O O O Al O Sb Sb Ni Ni Sb Sb Sb Sb Ni Ni Sb Sb Sb Sb Ni Ni Sb Sb Sb Sb Ni Ni Sb Sb Sb Sb Ni Ni Sb Sb Sb Sb Ni Ni Sb Sb Sb Sb Ni Ni Sb Sb Sb Sb Ni Ni Sb Sb Sb Sb Ni Ni Sb Sb", "substrate_atoms": 196, "positions_from_the_learned_potential_A": [[-2.83, 4.61, 6.66], [-2.85, 3.01, 7.19], [-2.85, 1.2, 7.14], [-2.85, 5.99, 7.97], [-5.7, 3.91, 8.55], [-4.13, 0.88, 8.48], [-1.57, 0.88, 8.49], [-1.53, 2.83, 8.42], [-1.37, 7.19, 8.42], [-4.17, 2.83, 8.42], [-4.33, 7.19, 8.41], [-2.85, 1.16, 9.76], [-5.7, 0.92, 9.47], [-5.7, 7.0, 9.62], [-2.85, 3.04, 9.88], [-2.85, 4.9, 9.92], [-5.7, 5.15, 9.92], [-5.7, 1.97, 11.19], [-2.85, 7.97, 11.27], [-1.44, 5.07, 11.2], [-4.26, 5.07, 11.2], [-4.46, 6.94, 11.2], [-4.14, 3.13, 11.23], [-1.24, 6.94, 11.2], [-1.56, 3.14, 11.23], [-5.7, 5.15, 12.47], [-2.85, 4.92, 12.47], [-2.85, 3.02, 12.63], [-5.7, 7.05, 12.63], [-5.7, 0.89, 12.79], [-2.85, 1.12, 12.79], [-2.85, 6.05, 14.05], [-5.7, 4.03, 14.05], [-4.28, 1.01, 14.05], [-1.42, 1.01, 14.05], [-1.59, 2.91, 14.05], [-1.26, 7.17, 14.05], [-4.11, 2.91, 14.05], [-4.44, 7.17, 14.05], [-2.85, 1.12, 15.32], [-5.7, 0.89, 15.32], [-5.7, 7.05, 15.48], [-2.85, 3.02, 15.48], [-2.85, 4.92, 15.64], [-5.7, 5.15, 15.64], [-5.7, 2.02, 16.9], [-2.85, 0.0, 16.9], [-1.42, 5.04, 16.9], [-4.28, 5.04, 16.9], [-4.44, 6.94, 16.9], [-4.11, 3.14, 16.9], [-1.26, 6.94, 16.9], [-1.59, 3.14, 16.9], [-5.7, 5.15, 18.17], [-2.85, 4.92, 18.17], [-2.85, 3.02, 18.33], [-5.7, 7.05, 18.33], [-5.7, 0.89, 18.49], [-2.85, 1.12, 18.49], [-2.85, 6.05, 19.75], [-5.7, 4.03, 19.75], [-4.28, 1.01, 19.75], [-1.42, 1.01, 19.75], [-1.59, 2.91, 19.75], [-1.26, 7.17, 19.75], [-4.11, 2.91, 19.75], [-4.44, 7.17, 19.75], [-2.85, 1.12, 21.02], [-5.7, 0.89, 21.02], [-5.7, 7.05, 21.18], [-2.85, 3.02, 21.18], [-2.85, 4.92, 21.34], [-5.7, 5.15, 21.34], [-5.7, 2.01, 22.59], [-2.84, 7.98, 22.52], [-1.41, 5.04, 22.61], [-4.28, 5.04, 22.59], [-4.45, 6.93, 22.59], [-4.13, 3.14, 22.58], [-1.24, 6.93, 22.62], [-1.57, 3.14, 22.59], [-5.7, 5.13, 23.91], [-2.85, 4.91, 23.86], [-2.85, 3.04, 23.95], [-5.7, 7.0, 24.11], [-5.7, 0.91, 24.24], [-2.82, 1.17, 24.02], [-2.86, 6.06, 25.44], [-5.71, 4.01, 25.47], [-4.16, 0.9, 25.25], [-1.57, 0.93, 25.34], [-1.6, 2.92, 25.46], [-1.34, 7.22, 25.4], [-4.21, 2.79, 25.35], [-4.37, 7.22, 25.34], [-2.9, 1.12, 26.61], [-2.97, 2.97, 26.71], [-3.5, 4.72, 26.83], [-8.53, 4.61, 6.66], [-8.55, 3.01, 7.19], [-8.55, 1.2, 7.14], [-8.55, 5.99, 7.97], [-0.0, 3.91, 8.55], [-9.83, 0.88, 8.48], [-7.27, 0.88, 8.49], [-7.23, 2.83, 8.42], [-7.07, 7.19, 8.42], [-9.87, 2.83, 8.42], [-10.03, 7.19, 8.41], [-8.55, 1.16, 9.76], [-11.4, 0.92, 9.47], [-11.4, 7.0, 9.62], [-8.55, 3.04, 9.88], [-8.55, 4.9, 9.92], [-11.4, 5.15, 9.92], [-0.0, 1.97, 11.19], [-8.55, 7.97, 11.27], [-7.14, 5.07, 11.2], [-9.96, 5.07, 11.2], [-10.16, 6.94, 11.2], [-9.84, 3.13, 11.23], [-6.94, 6.94, 11.2], [-7.26, 3.14, 11.23], [0.0, 5.15, 12.47], [-8.55, 4.92, 12.47], [-8.55, 3.02, 12.63], [0.0, 7.05, 12.63], [0.0, 0.89, 12.79], [-8.55, 1.12, 12.79], [-8.55, 6.05, 14.05], [0.0, 4.03, 14.05], [-9.98, 1.01, 14.05], [-7.12, 1.01, 14.05], [-7.29, 2.91, 14.05], [-6.96, 7.17, 14.05], [-9.81, 2.91, 14.05], [-10.14, 7.17, 14.05], [-8.55, 1.12, 15.32], [0.0, 0.89, 15.32], [0.0, 7.05, 15.48], [-8.55, 3.02, 15.48], [-8.55, 4.92, 15.64], [0.0, 5.15, 15.64], [0.0, 2.02, 16.9], [-8.55, 0.0, 16.9], [-7.12, 5.04, 16.9], [-9.98, 5.04, 16.9], [-10.14, 6.94, 16.9], [-9.81, 3.14, 16.9], [-6.96, 6.94, 16.9], [-7.29, 3.14, 16.9], [0.0, 5.15, 18.17], [-8.55, 4.92, 18.17], [-8.55, 3.02, 18.33], [0.0, 7.05, 18.33], [0.0, 0.89, 18.49], [-8.55, 1.12, 18.49], [-8.55, 6.05, 19.75], [0.0, 4.03, 19.75], [-9.98, 1.01, 19.75], [-7.12, 1.01, 19.75], [-7.29, 2.91, 19.75], [-6.96, 7.17, 19.75], [-9.81, 2.91, 19.75], [-10.14, 7.17, 19.75], [-8.55, 1.12, 21.02], [0.0, 0.89, 21.02], [0.0, 7.05, 21.18], [-8.55, 3.02, 21.18], [-8.55, 4.92, 21.34], [0.0, 5.15, 21.34], [-0.0, 1.99, 22.63], [-8.55, 7.97, 22.51], [-7.12, 5.05, 22.59], [-9.98, 5.04, 22.61], [-10.16, 6.93, 22.62], [-9.84, 3.14, 22.59], [-6.95, 6.93, 22.6], [-7.27, 3.14, 22.57], [-11.4, 5.12, 23.93], [-8.55, 4.91, 23.86], [-8.55, 3.04, 23.95], [-11.4, 7.0, 24.17], [-11.4, 0.99, 24.39], [-8.59, 1.16, 24.02], [-8.54, 6.06, 25.44], [-11.4, 4.09, 25.61], [-9.83, 0.93, 25.34], [-7.24, 0.9, 25.24], [-7.19, 2.78, 25.34], [-7.03, 7.21, 25.34], [-9.8, 2.93, 25.47], [-10.06, 7.22, 25.4], [-8.49, 1.12, 26.61], [-8.42, 2.96, 26.71], [-7.86, 4.72, 26.82], [-11.38, 7.51, 39.42], [-1.88, 1.73, 38.62], [-11.38, 3.27, 37.7], [-1.88, 7.36, 37.72], [-1.88, 4.88, 37.39], [-11.38, 7.54, 36.1], [-11.38, 2.24, 35.48], [-1.88, 4.91, 34.47], [-11.38, 6.49, 33.8], [-1.88, 2.46, 33.8], [-1.88, 0.01, 33.15], [-11.38, 2.73, 32.18], [-11.38, 5.48, 31.54], [-1.86, 0.09, 30.26], [-11.38, 1.67, 29.97], [-1.81, 5.65, 29.83], [-1.74, 3.21, 29.13], [-11.38, 5.49, 28.02], [-3.78, 7.51, 39.42], [-5.68, 1.73, 38.62], [-3.78, 3.27, 37.7], [-5.68, 7.36, 37.72], [-5.68, 4.88, 37.39], [-3.78, 7.54, 36.1], [-3.78, 2.24, 35.48], [-5.68, 4.91, 34.47], [-3.78, 6.49, 33.8], [-5.68, 2.46, 33.8], [-5.68, 0.01, 33.15], [-3.78, 2.7, 32.12], [-3.75, 5.44, 31.47], [-5.68, 0.12, 30.26], [-3.78, 1.72, 29.87], [-5.68, 5.59, 29.82], [-5.68, 3.16, 29.01], [-3.75, 6.15, 28.31], [-7.58, 7.51, 39.42], [-9.48, 1.73, 38.62], [-7.58, 3.27, 37.7], [-9.48, 7.36, 37.72], [-9.48, 4.88, 37.39], [-7.58, 7.54, 36.1], [-7.58, 2.24, 35.48], [-9.48, 4.91, 34.47], [-7.58, 6.49, 33.8], [-9.48, 2.46, 33.8], [-9.47, 0.01, 33.15], [-7.58, 2.7, 32.12], [-7.6, 5.44, 31.47], [-9.49, 0.09, 30.26], [-7.57, 1.72, 29.87], [-9.55, 5.65, 29.83], [-9.61, 3.21, 29.14], [-7.61, 6.14, 28.31]], "relaxed_positions_A": [[-2.83, 4.61, 6.66], [-2.85, 3.01, 7.19], [-2.85, 1.2, 7.14], [-2.85, 5.99, 7.97], [-5.7, 3.91, 8.55], [-4.13, 0.88, 8.48], [-1.57, 0.88, 8.49], [-1.53, 2.83, 8.42], [-1.37, 7.19, 8.42], [-4.17, 2.83, 8.42], [-4.33, 7.19, 8.41], [-2.85, 1.16, 9.76], [-5.7, 0.92, 9.47], [-5.7, 7.0, 9.62], [-2.85, 3.04, 9.88], [-2.85, 4.9, 9.92], [-5.7, 5.15, 9.92], [-5.7, 1.97, 11.19], [-2.85, 7.97, 11.27], [-1.44, 5.07, 11.2], [-4.26, 5.07, 11.2], [-4.46, 6.94, 11.2], [-4.14, 3.13, 11.23], [-1.24, 6.94, 11.2], [-1.56, 3.14, 11.23], [-5.7, 5.15, 12.47], [-2.85, 4.92, 12.47], [-2.85, 3.02, 12.63], [-5.7, 7.05, 12.63], [-5.7, 0.89, 12.79], [-2.85, 1.12, 12.79], [-2.85, 6.05, 14.05], [-5.7, 4.03, 14.05], [-4.28, 1.01, 14.05], [-1.42, 1.01, 14.05], [-1.59, 2.91, 14.05], [-1.26, 7.17, 14.05], [-4.11, 2.91, 14.05], [-4.44, 7.17, 14.05], [-2.85, 1.12, 15.32], [-5.7, 0.89, 15.32], [-5.7, 7.05, 15.48], [-2.85, 3.02, 15.48], [-2.85, 4.92, 15.64], [-5.7, 5.15, 15.64], [-5.7, 2.02, 16.9], [-2.85, 0.0, 16.9], [-1.42, 5.04, 16.9], [-4.28, 5.04, 16.9], [-4.44, 6.94, 16.9], [-4.11, 3.14, 16.9], [-1.26, 6.94, 16.9], [-1.59, 3.14, 16.9], [-5.7, 5.15, 18.17], [-2.85, 4.92, 18.17], [-2.85, 3.02, 18.33], [-5.7, 7.05, 18.33], [-5.7, 0.89, 18.49], [-2.85, 1.12, 18.49], [-2.85, 6.05, 19.75], [-5.7, 4.03, 19.75], [-4.28, 1.01, 19.75], [-1.42, 1.01, 19.75], [-1.59, 2.91, 19.75], [-1.26, 7.17, 19.75], [-4.11, 2.91, 19.75], [-4.44, 7.17, 19.75], [-2.85, 1.12, 21.02], [-5.7, 0.89, 21.02], [-5.7, 7.05, 21.18], [-2.85, 3.02, 21.18], [-2.85, 4.92, 21.34], [-5.7, 5.15, 21.34], [-5.7, 2.0, 22.61], [-2.84, 7.98, 22.52], [-1.41, 5.04, 22.61], [-4.28, 5.04, 22.59], [-4.45, 6.92, 22.6], [-4.12, 3.14, 22.58], [-1.24, 6.93, 22.62], [-1.57, 3.14, 22.59], [-5.7, 5.12, 23.9], [-2.85, 4.9, 23.86], [-2.84, 3.04, 23.97], [-5.7, 7.0, 24.12], [-5.7, 0.9, 24.25], [-2.81, 1.15, 24.03], [-2.85, 6.04, 25.45], [-5.7, 3.98, 25.43], [-4.15, 0.9, 25.27], [-1.57, 0.92, 25.35], [-1.59, 2.92, 25.46], [-1.34, 7.21, 25.4], [-4.19, 2.79, 25.35], [-4.37, 7.2, 25.34], [-2.89, 1.12, 26.62], [-2.95, 2.95, 26.72], [-3.45, 4.72, 26.85], [-8.53, 4.61, 6.66], [-8.55, 3.01, 7.19], [-8.55, 1.2, 7.14], [-8.55, 5.99, 7.97], [-0.0, 3.91, 8.55], [-9.83, 0.88, 8.48], [-7.27, 0.88, 8.49], [-7.23, 2.83, 8.42], [-7.07, 7.19, 8.42], [-9.87, 2.83, 8.42], [-10.03, 7.19, 8.41], [-8.55, 1.16, 9.76], [-11.4, 0.92, 9.47], [-11.4, 7.0, 9.62], [-8.55, 3.04, 9.88], [-8.55, 4.9, 9.92], [-11.4, 5.15, 9.92], [-0.0, 1.97, 11.19], [-8.55, 7.97, 11.27], [-7.14, 5.07, 11.2], [-9.96, 5.07, 11.2], [-10.16, 6.94, 11.2], [-9.84, 3.13, 11.23], [-6.94, 6.94, 11.2], [-7.26, 3.14, 11.23], [0.0, 5.15, 12.47], [-8.55, 4.92, 12.47], [-8.55, 3.02, 12.63], [0.0, 7.05, 12.63], [0.0, 0.89, 12.79], [-8.55, 1.12, 12.79], [-8.55, 6.05, 14.05], [0.0, 4.03, 14.05], [-9.98, 1.01, 14.05], [-7.12, 1.01, 14.05], [-7.29, 2.91, 14.05], [-6.96, 7.17, 14.05], [-9.81, 2.91, 14.05], [-10.14, 7.17, 14.05], [-8.55, 1.12, 15.32], [0.0, 0.89, 15.32], [0.0, 7.05, 15.48], [-8.55, 3.02, 15.48], [-8.55, 4.92, 15.64], [0.0, 5.15, 15.64], [0.0, 2.02, 16.9], [-8.55, 0.0, 16.9], [-7.12, 5.04, 16.9], [-9.98, 5.04, 16.9], [-10.14, 6.94, 16.9], [-9.81, 3.14, 16.9], [-6.96, 6.94, 16.9], [-7.29, 3.14, 16.9], [0.0, 5.15, 18.17], [-8.55, 4.92, 18.17], [-8.55, 3.02, 18.33], [0.0, 7.05, 18.33], [0.0, 0.89, 18.49], [-8.55, 1.12, 18.49], [-8.55, 6.05, 19.75], [0.0, 4.03, 19.75], [-9.98, 1.01, 19.75], [-7.12, 1.01, 19.75], [-7.29, 2.91, 19.75], [-6.96, 7.17, 19.75], [-9.81, 2.91, 19.75], [-10.14, 7.17, 19.75], [-8.55, 1.12, 21.02], [0.0, 0.89, 21.02], [0.0, 7.05, 21.18], [-8.55, 3.02, 21.18], [-8.55, 4.92, 21.34], [0.0, 5.15, 21.34], [0.0, 1.98, 22.64], [-8.56, 7.97, 22.52], [-7.12, 5.04, 22.59], [-9.99, 5.04, 22.61], [-10.16, 6.93, 22.62], [-9.83, 3.14, 22.59], [-6.95, 6.92, 22.6], [-7.28, 3.14, 22.58], [-11.4, 5.11, 23.93], [-8.55, 4.9, 23.86], [-8.56, 3.04, 23.96], [-11.4, 6.99, 24.17], [-11.4, 0.97, 24.37], [-8.58, 1.15, 24.03], [-8.55, 6.04, 25.46], [-11.4, 4.09, 25.63], [-9.83, 0.92, 25.35], [-7.25, 0.89, 25.26], [-7.21, 2.79, 25.34], [-7.03, 7.2, 25.35], [-9.81, 2.92, 25.46], [-10.06, 7.21, 25.4], [-8.5, 1.12, 26.62], [-8.44, 2.95, 26.72], [-7.92, 4.71, 26.84], [-11.38, 7.66, 39.43], [-1.88, 1.88, 38.63], [-11.38, 3.42, 37.71], [-1.88, 7.51, 37.73], [-1.88, 5.03, 37.4], [-11.38, 7.69, 36.11], [-11.38, 2.38, 35.49], [-1.88, 5.06, 34.48], [-11.38, 6.64, 33.81], [-1.88, 2.61, 33.81], [-1.88, 0.15, 33.15], [-11.38, 2.8, 32.17], [-11.38, 5.58, 31.58], [-1.85, 0.1, 30.22], [-11.38, 1.69, 29.98], [-1.82, 5.68, 29.87], [-1.78, 3.22, 29.2], [-11.38, 5.53, 28.06], [-3.78, 7.66, 39.43], [-5.68, 1.88, 38.63], [-3.78, 3.42, 37.71], [-5.68, 7.51, 37.73], [-5.68, 5.03, 37.4], [-3.78, 7.69, 36.11], [-3.78, 2.38, 35.49], [-5.68, 5.06, 34.48], [-3.78, 6.64, 33.81], [-5.68, 2.61, 33.81], [-5.68, 0.15, 33.15], [-3.79, 2.77, 32.11], [-3.75, 5.53, 31.52], [-5.68, 0.09, 30.23], [-3.79, 1.71, 29.88], [-5.68, 5.61, 29.85], [-5.68, 3.17, 29.01], [-3.75, 6.12, 28.34], [-7.58, 7.66, 39.43], [-9.48, 1.88, 38.63], [-7.58, 3.42, 37.71], [-9.48, 7.51, 37.73], [-9.48, 5.03, 37.4], [-7.58, 7.69, 36.11], [-7.58, 2.38, 35.49], [-9.48, 5.06, 34.48], [-7.58, 6.64, 33.81], [-9.48, 2.61, 33.81], [-9.48, 0.15, 33.15], [-7.57, 2.77, 32.11], [-7.61, 5.53, 31.52], [-9.5, 0.1, 30.22], [-7.57, 1.7, 29.89], [-9.54, 5.68, 29.86], [-9.57, 3.23, 29.21], [-7.62, 6.11, 28.33]], "largest_force_eV_per_A": 0.078}, "notes_on_the_results": {"warnings": ["ZnAl₂O₄'s bare levels, and so the dipole, are those of its partly filled plane, and may be far from a real surface's. So may the line-up, where the crystals hardly bond."]}, "run_times": ["structure search with the learned potential PET-MAD and D3 (250 atoms): 903 s on 16 vCPUs (AMD EPYC).", "r²SCAN+rVV10 potentials and edges of a bulk crystal in our DFT code (14 atoms): 7 s on 16 vCPUs (AMD EPYC).", "HSE06 band edges of a bulk crystal in our DFT code (14 atoms): 9 s on 16 vCPUs (AMD EPYC).", "r²SCAN+rVV10 relaxation of a slab in our DFT code, 7 runs (54 to 250 atoms): 47 to 983 s each on 16 vCPUs (AMD EPYC, Intel Xeon).", "r²SCAN+rVV10 single point of a slab in our DFT code, 3 runs (250 atoms): 268 to 399 s each on 60 vCPUs (Intel Xeon).", "r²SCAN+rVV10 single point of a slab in our DFT code, 4 runs (54 to 196 atoms): 50 to 299 s each on 16 vCPUs (Intel Xeon)."]}